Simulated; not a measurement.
{"formula": "Fr2KAt3", "space_group": "P-3m1", "property": "effective masses", "method": {"name": "r²SCAN+rVV10 without spin–orbit coupling or phonons, as the bare bands' conductivity masses, averaged over each edge's carriers at 300 K", "program": "The DFT code and BoltzTraP2 26.3.1"}, "notes": ["A carrier's mass is the harmonic mean over directions.", "The distance to the next band is the least at one k-point, among the states within 0.1 eV of the edge.", "Spin–orbit coupling on its heavy atoms can change the masses markedly.", "The remaining notes are on the crystal's structure and ground state.", "Nearly all the compounds of At and Fr from which the hull is built are copies of like elements' compounds, so a missing competing phase is likelier than usual.", "Spin–orbit coupling, left out unless a result names it, is strong in At. In our r²SCAN tests it raised four astatides' formation energies by 0.2 eV per At atom, lowered KAtF₄'s by as much, and narrowed the astatides' gaps by up to 0.9 eV.", "The gap in r²SCAN+rVV10 is typically 20 to 30% too narrow, by our tests.", "With spin–orbit coupling a gap in r²SCAN+rVV10 is usually too narrow, so it needn't be nearer the real one than the gap without."], "caution": "Some of these results are doubtful; see the notes after them.", "structure": {"cell": {"a": 5.399, "c": 13.586}, "sites": [["Fr", "2d", "1/3", "2/3", 0.32], ["K", "1a", 0, 0, 0], ["At", "1b", 0, 0, 0.5], ["At", "2d", "1/3", "2/3", 0.8605]], "relaxed_in": "r²SCAN+rVV10", "starting_structure": "a guess, made by putting other elements into another crystal's structure, with its cell estimated from like compounds, by learned potentials and a fit to DFT's volumes"}, "values": {"electron_mass_mₑ": 0.28, "electron_masses_by_direction_mₑ": {"in the ab plane": 0.28, "along c": 0.27}, "electron_density_of_states_mass_mₑ": 0.27, "effective_density_of_conduction_states_at_300_K_per_cm3": 3.6e+18, "conduction_bottom_at": "Γ", "distance_to_the_next_conduction_band_eV": 1.35, "hole_mass_mₑ": 3.3, "hole_masses_by_direction_mₑ": {"in the ab plane": 3.3, "along c": 3.4}, "hole_density_of_states_mass_mₑ": 4.3, "effective_density_of_valence_states_at_300_K_per_cm3": 2.3e+20, "valence_top_at": "Γ", "distance_to_the_next_valence_band_eV": 0.0}, "ground_state": {"method": "r²SCAN+rVV10", "program": "dft", "energy_above_hull_meV_per_atom": 46, "magnetic_order": "none"}, "notes_on_the_results": {"on_the_method": {"known_error": "We have no test on bands as narrow as its holes', whose masses depend strongly on the functional, and whose real carriers often hop as small polarons."}}, "run_times": {"this_property": ["r²SCAN+rVV10 single point with band energies, 2 runs (6 atoms, 36 k-points): 23 s (bands at 25 k-points) and 43 s (bands at 36 k-points) on 4 vCPUs (Intel Xeon).", "r²SCAN+rVV10 single point with band energies, 4 runs (6 atoms, 36 k-points): from 19 s (bands at 144 k-points) to 50 s (bands at 320 k-points) on 16 vCPUs (Intel Xeon), summing to 2.2 min.", "BoltzTraP2, band interpolation and Boltzmann transport (6 atoms, 8 bands, 304 irreducible k-points): 12 s on 4 vCPUs (Intel Xeon).", "Together these used 40 vCPU-minutes."]}}